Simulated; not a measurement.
{"formula": "Ba3Sc4O9", "space_group": "R-3", "property": "Bader charges", "method": {"name": "r²SCAN, with Bader's analysis of the density", "program": "our DFT code", "known_error": "In our tests on over 100 crystals, our DFT code's and VASP's mean charges of an element differed by 0.01 e in the median, and by about 0.3 e at most, in perchlorates, where our DFT code's match a calculation with all the electrons."}, "notes": ["Sites are numbered by element in the order of the structure's list, and are given only where an element's atoms differ by 0.05 e or more.", "A Bader charge is not an oxidation state: in a salt it's usually smaller, and in an alloy it also counts how the atoms share the space.", "Our own script averages the atoms' charges, and gives any maximum of the density on a bond between two like atoms of a non-metal or metalloid to those atoms.", "The remaining notes are on the crystal's structure and ground state.", "The gap in r²SCAN is typically 20 to 30% too narrow, by our tests."], "values": {"mean_charges_e": {"Ba": 1.53, "Sc": 2.05, "O": -1.42}, "charges_of_unlike_sites_e": {"Ba1": 1.57, "Ba2": 1.51}, "mean_basin_volumes_Å3": {"Ba": 23.2, "Sc": 8.5, "O": 14.1}}, "structure": {"cell": {"a": 5.791, "c": 23.806}, "sites": [["Ba", "3a", 0, 0, 0], ["Ba", "6c", 0, 0, 0.4213], ["Sc", "6c", 0, 0, 0.1577], ["Sc", "6c", 0, 0, 0.2821], ["O", "9e", 0.5, 0, 0], ["O", "18f", 0.011, 0.4824, 0.4438]], "relaxed_in": "r²SCAN", "starting_structure": "a guess, made by putting other elements into another crystal's structure, and relaxing or resizing it with learned potentials"}, "ground_state": {"method": "r²SCAN", "program": "our DFT code", "energy_above_hull_meV_per_atom": 0, "magnetic_order": "none"}, "run_times": {"this_property": ["Our DFT code, r²SCAN single point with Bader charges (16 atoms, 196 k-points): 17 s on 4 vCPUs (AMD EPYC)."]}}